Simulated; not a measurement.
{"reaction": "Ni(CH2CHCH2)Cp + GeH4 → NiHCp + GeH3CH2CHCH2", "what": "Exchange of ligands in the gas: CH2CHCH2 on Ni changes places with H on the Ge of GeH4.", "abbreviations": {"Cp": "cyclopentadienyl, C5H5", "CH2CHCH2": "allyl"}, "about": "One reaction of two uncharged molecules in the gas. The first is a precursor for atomic layer or chemical vapour deposition, a fragment of one or the product of its earlier exchanges, and the other a co-reactant, etchant, by-product or radical that it may meet. Such reactions run where doses overlap, and are only analogues of those on a surface. The reaction was listed by rule, so the same pair may react faster in another way, and its molecules may never have been made. Each is taken as a monomer, though some, such as BH3 and many of Al's, dimerise. Formulas show which atoms are joined, and no multiple bonds.", "method": {"program": "PySCF 2.15.1, in Gaussian basis sets with density fitting. Elements beyond Kr have scalar-relativistic core potentials, and lighter ones no relativity.", "search": "The learned potential OrbMol-v2 searched each molecule's shapes, conformers and spins. It sought the path from random guesses with the bonds half made, and by drawing the free molecules together, and followed each saddle down on both sides. Isomers of one complex are taken to interconvert freely.", "structures": "The lowest few forms of each molecule and the lowest path's saddles were relaxed in ωB97X-D3(BJ), in def2-TZVP with def2-SVP on C and H. So were that path's intermediates, and the reactants' complex and the deepest one where the potential binds them by over 34 kJ/mol, in one whole spin. That functional also gave the harmonic vibrations (by finite differences), the dipoles, the Mayer bond orders and the Hirshfeld charges, whose free atoms are spherical, spin-restricted Hartree–Fock ones.", "energies": "Single points on those structures in def2-TZVPD, with no counterpoise correction. ωB97M-V is the main method, and each molecule has the spin that is lowest in it. Open shells are unrestricted, and so is a singlet saddle, pair's complex or molecule with a partly filled d shell, where ωB97X-D3(BJ) finds that lower. Those states were tested for stability only in that functional, from which the others start. The d⁰ molecules of Cr, Ru and Os were tested too, unless a doubt says otherwise, but are taken as open shells only where all four functionals prefer that by 8 kJ/mol or more, since exact exchange favours it. Other singlet molecules are restricted and untested. r²SCAN has no exact exchange, and usually puts barriers too low. Spin–orbit coupling is left out, but for the levels of free O, OH and halogen atoms, which are from separate first-order PBE0 runs in our DFT code.", "CCSD(T)": "On restricted Hartree–Fock orbitals with a frozen core, in def2-TZVPP, plus MP2's change on going to def2-QZVPP. It isn't extrapolated to a complete basis. Transition metals' outer s and p shells, and the d shells of Ga to Br and In to I, are correlated in these valence bases with no counterpoise correction, which overbinds their saddles and complexes (by up to 26 kJ/mol, or 39%, in a few tests in MP2).", "thermal_terms": "Ideal gases at 1 bar, of rigid rotors with unscaled harmonic vibrations, each in one conformer. The entropy of modes under about 100 cm⁻¹ is damped by Grimme's formula. All the methods share these terms.", "rates": "Transition-state theory from the free reactants over each saddle, with Eckart's tunnelling. That is in series with their meeting, as hard spheres 5 Å across, and with the products' parting, by detailed balance with such a meeting (or for a single product, with its falling apart at kT/h). They're forward rates, in the limit of high pressure, with any complex in a steady state. An error of 10 kJ/mol changes one eightfold at 300 °C. The shared entropies' error can be tenfold too, and isn't in the spread."}, "known_errors": ["Against measurements on small molecules, ωB97M-V missed three of our five marks. Its reaction enthalpies are off by 7 kJ/mol on average (8%) in 27 cases with no transition metal, which passed, and by 20 (24%) in 14 with one, which missed. Its 16 rates of abstraction are off threefold on average, which passed. Its 12 other rates are off twentyfold, and their changes between like cases by 106%, which missed. The worst are its only two of transition metals: Ti(NMe2)4 with NH3 is ten million times too slow, for no known reason, and Fe(CO)4 with H2, which changes spin, 20,000 times too fast. Its 20 activation energies are off by 7 kJ/mol (42%), which missed. In that order CCSD(T), which lacks that Ti case, is off by 6%, 16%, elevenfold, eightfold and 21%. Four more cases have no calculated rate. Nearly all the rates are of silanes and germanes, and none is of Mo, W, Ru, Rh or Ir, nor of an exchange between centres, a silylation, an addition to an oxo or a transfer of O.", "In 47 random cases with a rate, most of them small, a separate search from other random starts gave one over ten times higher in 1 (2%), by 300,000 times, and over ten times lower in 2.", "DFT refines only the potential's lowest saddle for a stage, unless that fails. "], "molecules": {"Ni(CH2CHCH2)Cp": {"spin": "singlet", "reacting_bonds": ["Ni–C 1.94 Å, order 0.55; summed over that group's 3 donor atoms, 1.96"], "charges_e": ["Ni +0.10"], "dipole_D": 0.98, "symmetry_number": 1}, "GeH4": {"spin": "singlet", "reacting_bonds": ["Ge–H 1.53 Å, order 0.96"], "charges_e": ["Ge +0.24"], "dipole_D": 0.0, "symmetry_number": 12}, "NiHCp": {"spin": "triplet", "other_spins_over_it_kJ_mol": {"singlet, as one determinant that mixes spins (⟨S²⟩ is 0.81 in ωB97M-V), so the pure spin's gap can be twice this": {"ωB97M-V": 37.1, "PW6B95-D3(BJ)": 34.8, "PBE0-D3(BJ)": 36.5, "r²SCAN-D4": 28.4}}, "reacting_bonds": ["Ni–H 1.54 Å, order 0.97"], "charges_e": ["Ni +0.21"], "dipole_D": 1.99, "symmetry_number": 1}, "GeH3CH2CHCH2": {"spin": "singlet", "reacting_bonds": ["Ge–C 1.96 Å, order 0.98"], "charges_e": ["Ge +0.28"], "dipole_D": 0.48, "symmetry_number": 1}}, "reaction_enthalpy_at_298_K_kJ_mol": {"ωB97M-V": 105.1, "PW6B95-D3(BJ)": 110.4, "PBE0-D3(BJ)": 105.5, "r²SCAN-D4": 152.7, "CCSD(T)": 173.2, "range": "68.1 kJ/mol, 53% of their mean size", "signs": "agree"}, "of_which_zero_point_kJ_mol": -5.0, "reaction_entropy_at_298_K_J_mol_K": 73.8, "ωB97M-V_reaction_free_energy_at_1_bar_kJ_mol": {"100 °C": 77.7, "200 °C": 70.4, "300 °C": 63.1, "400 °C": 55.8}, "paths": [{"whole_spin": "singlet", "tries": 160, "path": "The lowest that one search found. A lower one may exist.", "another_search": "Those tries were in two searches, and the other's path is 8.5 powers of ten slower at 300 °C in ωB97M-V.", "stages": [{"no_barrier": "On the potential the free products can fall together into the reactants' complex with no barrier. ωB97X-D3(BJ) single points at 18 places on that approach, from +44 to -77 kJ/mol over those molecules in their lowest spins, show none over 4 kJ/mol, though one between two of them wouldn't show, and that functional and basis tend to bind more than ωB97M-V does."}], "lowest_complexes_found": [{"what": "the products' complex", "enthalpy_over_the_free_reactants_at_298_K_kJ_mol": {"ωB97M-V": -2.0, "PW6B95-D3(BJ)": 8.6, "PBE0-D3(BJ)": -4.5, "r²SCAN-D4": -7.3, "range": "15.9 kJ/mol, of values near zero", "signs": "differ"}, "entropy_at_298_K_J_mol_K": -144.0, "parting": ["Ni–C 1.98 Å, order 0.67; summed over that group's 3 donor atoms, 1.30", "Ge–H 3.39 Å, order 0.00"], "forming": ["Ni–H 1.44 Å, order 0.90", "Ge–C 1.96 Å, order 1.00"], "charge_on_the_first_reactants_atoms_e": -0.01}]}, {"whole_spin": "triplet", "tries": 144, "path": "The lowest found. A lower one may exist.", "stages": [{"saddle_between": "the reactants' complex and the products' complex, by descents on the potential, whose saddle is like this one", "imaginary_mode_cm-1": "164i", "enthalpy_over_the_free_reactants_at_298_K_kJ_mol": {"ωB97M-V": 123.0, "PW6B95-D3(BJ)": 119.2, "PBE0-D3(BJ)": 110.1, "r²SCAN-D4": 131.6, "range": "21.5 kJ/mol, 18% of their mean size", "signs": "agree"}, "of_which_zero_point_kJ_mol": 2.8, "entropy_at_298_K_J_mol_K": -139.5, "parting": ["Ni–C 2.13 Å, order 0.36; summed over that group's 3 donor atoms, 1.05", "Ge–H 2.03 Å, order 0.27"], "forming": ["Ni–H 1.58 Å, order 0.66", "Ge–C 2.21 Å, order 0.62"], "other_bonds_between_the_two": ["Ni–Ge 2.55 Å, order 0.34"], "charge_on_the_first_reactants_atoms_e": 0.11, "spin_on_them": 1.87, "structure_Å": "Ni 0.00 0.00 0.00; C -2.36 0.02 0.02; H -2.54 -1.02 0.31; H -2.83 0.38 -0.90; C -1.73 0.90 0.86; H -1.68 1.95 0.58; C -1.00 0.47 2.07; H -1.63 -0.12 2.75; H -0.52 1.29 2.61; C 1.94 -0.21 -1.09; H 2.50 -1.15 -1.07; C 0.94 0.14 -2.03; H 0.60 -0.46 -2.87; C 0.44 1.43 -1.67; H -0.35 1.97 -2.19; C 1.12 1.85 -0.50; H 0.96 2.80 0.03; C 2.05 0.83 -0.14; H 2.72 0.86 0.72; Ge 0.39 -1.24 2.20; H 0.78 -0.63 3.59; H -0.23 -1.53 0.30; H 1.77 -1.69 1.68; H -0.51 -2.44 2.52"}]}], "rates": {"whole_spin": "singlet", "caution": "Some of these results are doubtful; see the notes after them.", "no_saddle": "The methods enter only by the reaction's free energy, so their agreement says nothing of the rate's error.", "°C": [100, 200, 300, 400], "log10_rate_constant_cm3_per_molecule_and_s": {"ωB97M-V": [-20.4, -17.3, -15.2, -13.8], "PW6B95-D3(BJ)": [-21.2, -17.9, -15.7, -14.2], "PBE0-D3(BJ)": [-20.5, -17.3, -15.2, -13.8], "r²SCAN-D4": [-27.1, -22.5, -19.5, -17.4], "CCSD(T)": [-29.9, -24.8, -21.4, -19.0], "range": [9.5, 7.5, 6.2, 5.2]}, "ωB97M-V_log10_chance_per_collision": [-10.9, -7.8, -5.8, -4.4], "ωB97M-V_limited_at_300_°C_by": "the products' parting, so this is only a ceiling, and the need to line up can make the real rate far lower", "notes_on_the_results": {"caution": ["The other search's path has a saddle, whose enthalpy in ωB97M-V is +116 kJ/mol over the free reactants, and gives a log10 rate constant of -23.7 at 300 °C. The path here may go through as narrow a pass, whose entropy its ceiling leaves out, so the real rate may be as low as that."]}}, "doubts": ["Some of these results are doubtful; see the notes after them."], "notes_on_the_results": {"doubts": ["CCSD(T) is unsure for Ni(CH2CHCH2)Cp, whose T1 diagnostic is 0.048.", "CCSD(T) is unsure for NiHCp, whose T1 diagnostic is 0.051.", "The rate is the singlet path's, which the products in their lowest spins can reach only by a change of spin. That crossing wasn't calculated, and can make it far slower, unless they can first form in that spin at little cost.", "The other search's path has a saddle, whose enthalpy in ωB97M-V is +116 kJ/mol over the free reactants, and gives a log10 rate constant of -23.7 at 300 °C. The path here may go through as narrow a pass, whose entropy its ceiling leaves out, so the real rate may be as low as that."]}, "run_times": ["search over shapes, conformers and spins, with the learned potential OrbMol-v2, 4 runs (5 to 19 atoms): 10 to 191 s each on 4 vCPUs (AMD EPYC, Intel Xeon).", "ωB97X-D3(BJ) relaxations and vibrations, and single points in four functionals, in PySCF, 2 runs (12 to 19 atoms): 932 to 1,217 s each on 8 vCPUs (AMD EPYC, Intel Xeon).", "ωB97X-D3(BJ) relaxations and vibrations, and single points in four functionals, in PySCF, 2 runs (5 to 12 atoms): 24 to 254 s each on 4 vCPUs (AMD EPYC).", "search for a reaction's path, with the learned potential OrbMol-v2, 4 runs (24 atoms): 1,062 to 1,893 s each on 16 vCPUs (AMD EPYC).", "ωB97X-D3(BJ) saddle search and vibrations, and single points in four functionals, in PySCF, 2 runs (24 atoms): 2,961 to 3,396 s each on 8 vCPUs (AMD EPYC).", "ωB97X-D3(BJ) relaxation of a complex, its vibrations, and single points in four functionals, in PySCF, 2 runs (24 atoms): 3,817 to 5,347 s each on 8 vCPUs (AMD EPYC).", "ωB97X-D3(BJ) single points along a path, in PySCF (24 atoms): 2,325 s on 8 vCPUs (AMD EPYC).", "CCSD(T) in a triple-zeta basis, and MP2 in that and a quadruple-zeta one, in PySCF (19 atoms): 6,221 s on 32 vCPUs (AMD EPYC).", "CCSD(T) in a triple-zeta basis, and MP2 in that and a quadruple-zeta one, in PySCF (5 atoms): 44 s on 4 vCPUs (AMD EPYC).", "CCSD(T) in a triple-zeta basis, and MP2 in that and a quadruple-zeta one, in PySCF (12 atoms): 10,033 s on 16 vCPUs (AMD EPYC).", "CCSD(T) in a triple-zeta basis, and MP2 in that and a quadruple-zeta one, in PySCF (12 atoms): 552 s on 8 vCPUs (AMD EPYC)."]}